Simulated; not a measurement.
{"material": "R3m Sb₂TeSe₂(0001) on P-3m1 PtS₂(0001)", "family": "junctions of semiconductors and insulators", "design": {"substrate": "PtS2", "film": "Sb2TeSe2", "fit": 1}, "method": "One abrupt interface between two stoichiometric slabs in vacuum, at 0 K, with the film strained to the substrate. Indices are on the axes of each space group's standard setting. Each crystal was relaxed beforehand in r²SCAN+rVV10 in VASP. The learned potential PET-MAD ranked its faces and endings, and with D3 chose the arrangement, and but for magnetic metals and some other magnets set the film's thinning and inner displacements and each slab's far face, which DFT holds as they are. r²SCAN+rVV10 in our DFT code (PAW, 480 eV, dipole correction) relaxed up to 6 Å on each side of the interface, and the same atoms of each slab alone, for up to three pairs of endings. The values are those of the pair with the highest work of separation less the cost of its two cuts, which is the potential's less what the bare slabs gain in DFT. Band edges are those of the unstrained bulk crystals in HSE06, plus any spin–orbit shift, lined up by the atoms' potentials in each slab's middle, and followed to the interface along any field there. The spin–orbit shifts of Sb₂TeSe₂ are HSE06's own, on that build. They're how far the whole zone's edges move, against the mean potential, when the coupling is turned on. The spin–orbit shifts of PtS₂ are from r²SCAN in VASP. A bare slab's levels follow its field only until a band edge reaches the Fermi level, but the dipole follows it all the way, as the joined cell's levels do.", "check_against_measurements": {"summary": "The valence offsets were compared with published measurements on 103 pairs, whatever face was measured, and the conduction offsets on 40, many of them derived from measured gaps. They were 0.91 and 0.93 eV off (root mean square). Half of the valence offsets were within 0.38 eV, but 19 missed by over 1 eV, and the worst by 3.9 eV. Sorted afterwards, those with a face that is said to be made neutral by a partly filled plane, or with a warning of a field, did no better than predicting no change, and those with a gap of over 6 eV were about 1.2 eV off. The work and the dipole are unchecked. About a fifth of the library was added after this comparison: most of its magnets, ordered alloys and semimetals, every crystal of over 24 atoms, and those with Pr, Nd or a noble gas.", "properties": {"valence offset": {"bar": "missed, with a mean error in a change of 0.92 eV, against a bar of 0.35 and 1.76 for predicting no change", "least_change_taken_as_resolved": "0.95 eV"}, "conduction offset": {"bar": "missed, with a mean error in a change of 0.70 eV, against a bar of 0.35 and 1.42 for predicting no change", "least_change_taken_as_resolved": "0.95 eV"}}}, "known_limit": "Our DFT code often warns that a k-mesh, which is shifted off Γ, lacks the crystal's symmetry. For 107 bulk crystals with that warning, the HSE06 gaps were within 0.1 eV of VASP's. Its effect on the slabs is untested.", "warnings": ["Nothing tests how far the two crystals would react in time, or whether this interface could be grown. Other faces, endings or oxygen contents can give very different values."], "caution": "Some of these results are doubtful; see the notes after them.", "substrate": {"formula": "PtS2", "space_group": "P-3m1", "lattice_lengths_A": [3.556, 3.556, 5.094], "face": "(0001)", "cells_in_the_ending": 1, "outer_planes_before_relaxing": "S, Pt at 1.2 Å, S at 2.5 Å", "on_the_relaxed_bare_face": "each element's outermost atom lies at a depth of 0.0 Å for S and 1.2 Å for Pt", "hse06_gap_eV": 1.2, "r2scan_rvv10_gap_without_spin_orbit_coupling_eV": 0.73, "spin_orbit_coupling_included": true, "bare_ionisation_energy_eV": 5.98, "bare_electron_affinity_eV": 4.78}, "film": {"formula": "Sb2TeSe2", "space_group": "R3m", "lattice_lengths_A": [4.113, 4.113, 29.757], "face": "(0001)", "cells_in_the_ending": 1, "outer_planes_before_relaxing": "Te, Sb at 1.8 Å", "on_the_relaxed_bare_face": "each element's outermost atom lies at a depth of 0.0 Å for Te, 1.8 Å for Sb and 3.6 Å for Se", "note": "The lattice lengths are the unstrained crystal's, and the bare levels the strained film's.", "hse06_gap_eV": 0.33, "r2scan_rvv10_gap_without_spin_orbit_coupling_eV": 0.57, "spin_orbit_coupling_included": true, "bare_ionisation_energy_eV": null, "bare_electron_affinity_eV": null}, "fit": "3 cells of Sb₂TeSe₂(0001) on 4 of PtS₂(0001), with [1-100] along [11-20], in 43.8 Å² and 105 atoms; the film is strained by −0.2% and −0.2% in the plane and +0.5% along its normal", "values": {"valence_offset_eV": 0.52, "conduction_offset_eV": -0.35, "work_of_separation_J_per_m2": 0.29, "shortest_distance_across_A": 3.48, "interface_dipole_eV": -0.52, "alignment": "straddling (type I), with the lower conduction edge in Sb₂TeSe₂ and the higher valence edge in Sb₂TeSe₂"}, "standard_errors": {"valence_offset_eV": 0.2, "conduction_offset_eV": 0.2, "interface_dipole_eV": 0.2}, "definitions": {"valence_offset_eV": "The film's valence edge less the substrate's.", "conduction_offset_eV": "The film's conduction edge less the substrate's.", "work_of_separation_J_per_m2": "The energy to part the interface into two relaxed slabs, with the film still strained.", "shortest_distance_across_A": "The shortest distance between an atom of the substrate and one of the film.", "interface_dipole_eV": "How far joining raises the film's levels against the substrate's, from where a common vacuum level puts them.", "standard_errors": "Rough allowances for tied endings, a field in a slab, charge in r²SCAN's bands or a semimetal's gap on the k-mesh. They aren't statistical, and leave out the method's own error."}, "search": ["the learned potential PET-MAD, with D3's dispersion, relaxed 32 placings, and has a work of separation of 0.34 J/m² for this one", "PtS₂ ends, before relaxing and in one cell of its face, in S, Pt at 1.2 Å, S at 2.5 Å", "Sb₂TeSe₂ ends, before relaxing and in one cell of its face, in Te, Sb at 1.8 Å"], "other_endings": [], "bonding": "shortest distance across 3.48 Å (Te–S, the film's atom first); contacts within 1.17 times their covalent radii and 0.7 Å of both atoms' shortest: none", "structure": {"cell_A": [[7.112, 0.0, 0.0], [-3.556, 6.159, 0.0], [0.0, 0.0, 67.2]], "symbols": "S Pt S S Pt S S Pt S S Pt S S Pt S S Pt S S Pt S S Pt S S Pt S S Pt S S Pt S S Pt S S Pt S S Pt S S Pt S S Pt S S Pt S S Pt S S Pt S S Pt S Se Sb Se Sb Te Se Sb Se Sb Te Se Sb Se Sb Te Se Sb Se Sb Te Se Sb Se Sb Te Se Sb Se Sb Te Se Sb Se Sb Te Se Sb Se Sb Te Se Sb Se Sb Te", "substrate_atoms": 60, "positions_from_the_learned_potential_A": [[1.77, 1.02, 7.12], [3.55, 6.15, 8.36], [-0.0, 2.05, 9.57], [1.78, 1.03, 12.2], [0.0, 0.0, 13.43], [-0.0, 2.05, 14.65], [1.78, 1.03, 17.3], [0.0, 0.0, 18.52], [-0.0, 2.05, 19.75], [1.78, 1.03, 22.39], [0.0, 0.0, 23.62], [-0.0, 2.05, 24.84], [1.77, 1.02, 27.51], [3.55, 6.15, 28.73], [0.0, 2.05, 29.97], [-0.0, 4.1, 7.12], [5.33, 3.07, 8.36], [-1.78, 5.13, 9.57], [-0.0, 4.11, 12.2], [-1.78, 3.08, 13.43], [-1.78, 5.13, 14.65], [-0.0, 4.11, 17.3], [-1.78, 3.08, 18.52], [-1.78, 5.13, 19.75], [-0.0, 4.11, 22.39], [-1.78, 3.08, 23.62], [-1.78, 5.13, 24.84], [0.0, 4.1, 27.51], [5.33, 3.07, 28.72], [-1.8, 5.14, 29.94], [5.33, 1.02, 7.12], [-0.0, 6.15, 8.36], [3.55, 2.05, 9.57], [5.33, 1.03, 12.2], [3.56, 0.0, 13.43], [3.56, 2.05, 14.65], [5.33, 1.03, 17.3], [3.56, 0.0, 18.52], [3.56, 2.05, 19.75], [5.33, 1.03, 22.39], [3.56, 0.0, 23.62], [3.56, 2.05, 24.84], [5.33, 1.02, 27.51], [-0.0, 6.15, 28.72], [3.57, 2.04, 29.94], [3.55, 4.1, 7.12], [1.77, 3.07, 8.36], [1.77, 5.13, 9.57], [3.56, 4.11, 12.2], [1.78, 3.08, 13.43], [1.78, 5.13, 14.65], [3.56, 4.11, 17.3], [1.78, 3.08, 18.52], [1.78, 5.13, 19.75], [3.56, 4.11, 22.39], [1.78, 3.08, 23.62], [1.78, 5.13, 24.84], [3.55, 4.1, 27.51], [1.78, 3.07, 28.73], [1.77, 5.12, 29.97], [3.93, 0.44, 60.08], [1.56, 0.44, 58.58], [2.74, 2.49, 56.74], [3.92, 0.44, 54.89], [5.11, 2.49, 53.12], [2.74, 2.49, 50.11], [3.92, 0.44, 48.59], [5.11, 2.49, 46.78], [2.74, 2.49, 44.93], [3.92, 0.44, 43.15], [5.11, 2.49, 40.14], [2.74, 2.49, 38.63], [3.92, 0.46, 36.83], [1.54, 4.55, 34.96], [2.71, 2.52, 33.21], [0.37, 2.49, 60.08], [5.11, 2.49, 58.58], [-0.81, 4.55, 56.74], [0.37, 2.49, 54.89], [1.55, 4.54, 53.12], [-0.82, 4.55, 50.11], [0.37, 2.49, 48.59], [1.55, 4.55, 46.78], [-0.82, 4.54, 44.93], [0.37, 2.49, 43.15], [1.55, 4.55, 40.14], [-0.82, 4.55, 38.63], [0.36, 2.48, 36.82], [1.54, 0.44, 34.94], [-0.79, 4.54, 33.19], [3.93, 4.55, 60.08], [1.56, 4.54, 58.58], [6.3, 0.44, 56.74], [3.92, 4.54, 54.89], [1.55, 0.44, 53.12], [6.29, 0.44, 50.11], [3.92, 4.55, 48.59], [1.55, 0.44, 46.78], [6.29, 0.44, 44.93], [3.92, 4.54, 43.15], [1.55, 0.44, 40.14], [6.29, 0.44, 38.63], [3.93, 4.55, 36.83], [5.11, 2.5, 34.93], [6.29, 0.43, 33.19]], "relaxed_positions_A": [[1.77, 1.02, 7.12], [3.55, 6.15, 8.36], [-0.0, 2.05, 9.57], [1.78, 1.03, 12.2], [0.0, 0.0, 13.43], [0.0, 2.05, 14.65], [1.78, 1.03, 17.3], [0.0, 0.0, 18.52], [0.0, 2.05, 19.75], [1.78, 1.03, 22.39], [0.0, 0.0, 23.62], [0.0, 2.05, 24.84], [1.77, 1.02, 27.48], [3.55, 6.15, 28.69], [-0.0, 2.05, 29.94], [-0.0, 4.1, 7.12], [5.33, 3.07, 8.36], [-1.78, 5.13, 9.57], [0.0, 4.11, 12.2], [-1.78, 3.08, 13.43], [-1.78, 5.13, 14.65], [0.0, 4.11, 17.3], [-1.78, 3.08, 18.52], [-1.78, 5.13, 19.75], [0.0, 4.11, 22.39], [-1.78, 3.08, 23.62], [-1.78, 5.13, 24.84], [0.0, 4.1, 27.48], [5.33, 3.07, 28.69], [-1.8, 5.13, 29.92], [5.33, 1.02, 7.12], [-0.0, 6.15, 8.36], [3.55, 2.05, 9.57], [5.33, 1.03, 12.2], [3.56, 0.0, 13.43], [3.56, 2.05, 14.65], [5.33, 1.03, 17.3], [3.56, 0.0, 18.52], [3.56, 2.05, 19.75], [5.33, 1.03, 22.39], [3.56, 0.0, 23.62], [3.56, 2.05, 24.84], [5.33, 1.02, 27.48], [-0.0, 6.15, 28.69], [3.56, 2.04, 29.92], [3.55, 4.1, 7.12], [1.77, 3.07, 8.36], [1.77, 5.13, 9.57], [3.56, 4.11, 12.2], [1.78, 3.08, 13.43], [1.78, 5.13, 14.65], [3.56, 4.11, 17.3], [1.78, 3.08, 18.52], [1.78, 5.13, 19.75], [3.56, 4.11, 22.39], [1.78, 3.08, 23.62], [1.78, 5.13, 24.84], [3.55, 4.1, 27.48], [1.78, 3.07, 28.7], [1.77, 5.12, 29.94], [3.92, 0.45, 60.15], [1.55, 0.45, 58.65], [2.74, 2.5, 56.81], [3.92, 0.45, 54.96], [5.11, 2.5, 53.19], [2.73, 2.5, 50.18], [3.92, 0.45, 48.66], [5.11, 2.5, 46.85], [2.73, 2.5, 45.0], [3.92, 0.45, 43.22], [5.1, 2.5, 40.21], [2.74, 2.5, 38.7], [3.91, 0.46, 36.87], [1.55, 4.56, 35.04], [2.71, 2.52, 33.26], [0.37, 2.5, 60.15], [5.11, 2.5, 58.65], [-0.82, 4.56, 56.81], [0.36, 2.5, 54.96], [1.55, 4.55, 53.19], [-0.82, 4.55, 50.18], [0.36, 2.5, 48.66], [1.55, 4.55, 46.85], [-0.82, 4.55, 45.0], [0.36, 2.5, 43.22], [1.55, 4.55, 40.21], [-0.82, 4.55, 38.7], [0.36, 2.49, 36.86], [1.54, 0.45, 35.02], [-0.8, 4.55, 33.26], [3.92, 4.55, 60.15], [1.55, 4.55, 58.65], [6.3, 0.45, 56.81], [3.92, 4.55, 54.96], [1.55, 0.45, 53.19], [6.29, 0.45, 50.18], [3.92, 4.55, 48.66], [1.55, 0.45, 46.85], [6.29, 0.45, 45.0], [3.92, 4.55, 43.22], [1.55, 0.45, 40.21], [6.29, 0.45, 38.7], [3.93, 4.55, 36.87], [5.11, 2.5, 35.02], [6.28, 0.44, 33.25]], "largest_force_eV_per_A": 0.015}, "notes_on_the_results": {"warnings": ["The slab of Sb₂TeSe₂ carries a field, by which its levels are put 0.49 eV lower at the interface than in its middle. The values are less sure for that.", "In the slab of Sb₂TeSe₂, the elements' potentials have shifted from the bulk's by amounts that differ by 0.33 eV, and their mean places its edges.", "Alone, the slab of Sb₂TeSe₂ has states deep in its gap, as a face that isn't fully reconstructed does. Its bare levels, the dipole and the work may therefore be far from a real surface's, and so may the line-up where the crystals hardly bond.", "Spin–orbit coupling may close or invert Sb₂TeSe₂'s gap, so its edges may be out by a few tenths of an eV.", "In r²SCAN's narrower gaps the two crystals' bands overlap, so charge that passes between them may make the offsets too small.", "The comparison with measurements had no search of the whole zone, and took every spin–orbit shift from r²SCAN, so it doesn't test how the edges of Sb₂TeSe₂ are found here."], "why_null": "Values of bare_ionisation_energy_eV and bare_electron_affinity_eV that aren't known to be sound are left out."}, "run_times": ["structure search with the learned potential PET-MAD and D3 (105 atoms): 135 s on 16 vCPUs (Intel Xeon).", "r²SCAN+rVV10 potentials and edges of a bulk crystal in our DFT code, 2 runs (3 to 5 atoms): 4 to 6 s each on 16 vCPUs (AMD EPYC).", "HSE06 band edges of a bulk crystal in our DFT code, 2 runs (3 to 5 atoms): 6 to 21 s each on 16 vCPUs (Intel Xeon).", "r²SCAN+rVV10 relaxation of a slab in our DFT code, 3 runs (45 to 105 atoms): 27 to 1,096 s each on 16 vCPUs (AMD EPYC, Intel Xeon).", "r²SCAN+rVV10 single point of a slab in our DFT code, 3 runs (45 to 105 atoms): 22 to 325 s each on 16 vCPUs (AMD EPYC, Intel Xeon).", "HSE06 band edges of PtS₂, at listed points and over the zone, in our DFT code (3 atoms): 11 s on 16 vCPUs (AMD EPYC).", "HSE06 band edges of Sb₂TeSe₂, at listed points and over the zone, in our DFT code (5 atoms): 22 s on 16 vCPUs (Intel Xeon).", "HSE06 band edges of Sb₂TeSe₂ over the zone, without and with spin–orbit coupling, each started from r²SCAN, in our DFT code (5 atoms): 251 s on 16 vCPUs (Intel Xeon)."]}